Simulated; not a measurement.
{"formula": "TiMn4Co10Ga5", "space_group": "R-3m", "property": "magnetic ground state among collinear orders", "method": {"name": "r²SCAN", "program": "dft", "known_error": "On metals of V to Ni other than oxides and halides in our tests, it told rightly whether a magnet has a net moment or is an antiferromagnet in 82 of 96, made strong magnets' net moments 14% too large on average, and gave moments to 13 of 22 that have no magnetic order. Its competing phases and elements may have used any of our builds. Put on one zero, their energies agreed within 0.13 meV per atom in nine of ten, but about one magnetic run in fifty ended in another state."}, "notes": ["The moments are spins alone, and a site's is that within a sphere whose radius is about 0.4 of its atom's shortest bond.", "A label such as Mn1 counts that element's sites, in the structure's order.", "Plain r²SCAN's moments in the antiferromagnetic metals that we tested were about right where the measured ones are large, but 1 to 2 μB too high where those are about 2 μB or less. Plain r²SCAN also gives moments, small or large, to many metals that have no magnetic order."], "caution": "Some of these results are doubtful; see the notes after them.", "values": {"magnetic_order": "antiferromagnetic", "kind_of_order_is_decided_in_this_method": false, "net_moment_μB_per_formula_unit": 0.0, "site_moments_μB": {"Ti": [0.4, -0.4], "Mn1": [3.11, -3.11], "Mn2": [3.09, -3.09], "Co1": [0.81, -0.81], "Co2": [1.11, -1.11], "Co3": [1.0, -1.0], "Co4": [0.66, -0.66], "Co5": [1.11, -1.11], "Ga2": [0.08, -0.08], "Ga3": [0.05, -0.05]}, "list_of_orders": [{"order": "parallel spins", "energy_meV_per_magnetic_atom": 0}, {"order": "the ground state's order (spins opposed in none of the Co5–Mn2 pairs at 2.45 Å, 1/4 of the Co2–Mn1 pairs at 2.46 Å and none of the Co1–Co1 pairs at 4.96 Å)", "energy_meV_per_magnetic_atom": 5.1}, {"order": "spins opposed in none of the Co5–Mn2 pairs at 2.45 Å, none of the Co2–Mn1 pairs at 2.46 Å and all of the Co1–Co1 pairs at 4.96 Å", "energy_meV_per_magnetic_atom": 10.5}, {"order": "spins opposed in all of the Co5–Mn2 pairs at 2.45 Å, none of the Co2–Mn1 pairs at 2.46 Å and none of the Co1–Co1 pairs at 4.96 Å", "energy_meV_per_magnetic_atom": 16.2}]}, "structure": {"cell": {"a": 4.039, "c": 49.542}, "sites": [["Ti", "3a", 0, 0, 0], ["Mn", "6c", 0, 0, 0.2011], ["Mn", "6c", 0, 0, 0.4004], ["Co", "6c", 0, 0, 0.05], ["Co", "6c", 0, 0, 0.151], ["Co", "6c", 0, 0, 0.2498], ["Co", "6c", 0, 0, 0.3501], ["Co", "6c", 0, 0, 0.4504], ["Ga", "3b", 0, 0, 0.5], ["Ga", "6c", 0, 0, 0.1001], ["Ga", "6c", 0, 0, 0.2991]], "relaxed_in": "r²SCAN", "starting_structure": "a guess, made by putting other elements into another crystal's structure, and relaxing or resizing it with learned potentials"}, "ground_state": {"method": "r²SCAN", "program": "dft", "energy_above_hull_meV_per_atom": 0}, "notes_on_the_results": {"notes": ["By their coarse meshes of k-points, the list's energies can be several meV off.", "The magnetic order is undecided, since the lowest states are too close to rank with confidence. One of them has a net moment of 18.4 μB per formula unit, and the values are for another. Spins are parallel out to 2.45 Å, and opposed in all of the Co2–Mn1 pairs at 2.48 Å and in none of the Co4–Mn2 pairs at 2.49 Å.", "This is the lowest state found from 52 collinear starts. The list's distances and energies, per Mn or Co atom, are from rougher runs with fewer k-points, on the structure relaxed from parallel spins. With the two compared states relaxed and with the full k-points, this state lies 1.3 meV per Mn or Co atom below parallel spins. The list leaves out further states, from +14.8 up."]}}